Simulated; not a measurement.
{"material": "I4₁md NbP(103) on R-3 MgTiO₃(10-14)", "family": "metals on semiconductors and insulators", "design": {"substrate": "MgTiO3", "film": "NbP", "fit": 1}, "method": "One abrupt interface between two stoichiometric slabs in vacuum, at 0 K, with the film strained to the substrate. Indices are on the axes of each space group's standard setting. Each crystal was relaxed beforehand in r²SCAN+rVV10 in VASP. The learned potential PET-MAD ranked its faces and endings, and with D3 chose the arrangement, and but for magnetic metals and some other magnets set the film's thinning and inner displacements and each slab's far face, which DFT holds as they are. r²SCAN+rVV10 in our DFT code (PAW, 480 eV, dipole correction) relaxed up to 6 Å on each side of the interface, and the same atoms of each slab alone, for up to three pairs of endings. The values are those of the pair with the highest work of separation less the cost of its two cuts, which is the potential's less what the bare slabs gain in DFT. Band edges are those of the unstrained bulk crystals in HSE06, plus any spin–orbit shift from r²SCAN in VASP, lined up by the atoms' potentials in each slab's middle, and followed to the interface along any field there.", "check_against_measurements": {"summary": "The barriers were compared with published measurements on 249 pairs, whatever face was measured and with a pair's two barriers related by its measured gap, and were 0.45 eV off for electrons and 0.53 for holes (root mean square), with the largest misses on wide gaps. Their differences between two substrates under one metal beat predicting none, though for electrons only narrowly without the gaps of over 5 eV, but those between two metals on one substrate didn't: they were 0.44 eV off against 0.38, though 70% of those measured at 0.2 eV or more had the right sign. The works were compared with those of 62 pairs, mostly from liquid drops on ceramics or glass and then raised by 28% (the median by which the solid metals' calculated surface energies exceed their liquids' measured surface tensions), and were 0.76 J/m² too high on average, most of all on nitrides, SiC and diamond, and their differences were worse than predicting none (1.04 against 0.54 J/m²). The dipole is unchecked. Where two metals' barriers were calculated to differ by 0.65 eV or more, the measured difference was typically a third of that, so a ranking of metals is the calculation's, and may not hold in real contacts. The 25 electron barriers that were calculated at 0.6 eV or less, with 1.5 eV or more for holes, were 0.5 eV too low on average. About a fifth of the library was added after this comparison: most of its magnets, ordered alloys and semimetals, every crystal of over 24 atoms, and those with Pr, Nd or a noble gas. Eleven electron barriers with those metals, seven of them Cr's, were then 0.77 eV off, or 0.43 without Cr on BN, which was 2.2 eV too low. Three more were stopped unfinished.", "properties": {"electron barrier": {"bar": "missed, with an error in a change of substrate of 0.63 eV, against a bar of 0.40 and 1.31 for predicting no change", "least_change_taken_as_resolved": "0.65 eV"}, "hole barrier": {"bar": "missed, with an error in a change of substrate of 0.80 eV, against a bar of 0.40 and 1.71 for predicting no change", "least_change_taken_as_resolved": "0.8 eV"}}, "failed": {"a barrier's change between two metals on one substrate": "an error of 0.44 eV, against a bar of 0.40 and 0.38 for predicting no change", "work of separation": "an error in a change of 1.04 J/m², against a bar of 0.45 and 0.54 for predicting no change"}}, "known_limit": "Against measurements of liquid metals on crystals with a gap, this method's works of separation did worse than predicting no change. They are those of ideal, clean faces, and can be many times the measured ones, above all on diamond, SiC and nitrides. Our DFT code often warns that a k-mesh, which is shifted off Γ, lacks the crystal's symmetry. For 107 bulk crystals with that warning, the HSE06 gaps were within 0.1 eV of VASP's. Its effect on the slabs is untested.", "warnings": ["Nothing tests how far the two crystals would react in time, or whether this interface could be grown. Other faces, endings or oxygen contents can give very different values."], "caution": "Some of these results are doubtful; see the notes after them.", "substrate": {"formula": "MgTiO3", "space_group": "R-3", "lattice_lengths_A": [5.045, 5.045, 13.805], "face": "(10-14)", "cells_in_the_ending": 1, "outer_planes_before_relaxing": "O, O₂ at 0.7 Å, MgTi at 1.1 Å, MgTi at 1.5 Å (the cut goes through a plane of O₂, and leaves it partly filled, with O)", "on_the_relaxed_bare_face": "each element's outermost atom lies at a depth of 0.0 Å for O, 1.0 Å for Ti and 1.1 Å for Mg", "hse06_gap_eV": 5.27, "r2scan_rvv10_gap_without_spin_orbit_coupling_eV": 4.02, "spin_orbit_coupling_included": false, "bare_ionisation_energy_eV": 8.41, "bare_electron_affinity_eV": 3.14}, "film": {"formula": "NbP", "space_group": "I4_1md", "lattice_lengths_A": [3.334, 3.334, 11.399], "face": "(103)", "cells_in_the_ending": 1, "outer_planes_before_relaxing": "P, NbP at 0.6 Å, Nb at 1.3 Å, P at 2.5 Å", "on_the_relaxed_bare_face": "each element's outermost atom lies at a depth of 0.0 Å for P and 0.8 Å for Nb", "note": "The lattice lengths are the unstrained crystal's, and the bare levels the strained film's.", "bare_work_function_eV": 5.02}, "fit": "3 cells of NbP(103) on 2 of MgTiO₃(10-14), with [3-3-1] along [3-2-1-1], in 74.9 Å² and 200 atoms; the film is strained by +0.9% and −2.1% in the plane and +0.4% along its normal", "values": {"electron_barrier_eV": 1.02, "hole_barrier_eV": 4.24, "work_of_separation_J_per_m2": 1.07, "shortest_distance_across_A": 2.07, "interface_dipole_eV": 0.86}, "standard_errors": {}, "definitions": {"electron_barrier_eV": "The substrate's conduction edge less the Fermi level.", "hole_barrier_eV": "The Fermi level less the substrate's valence edge.", "work_of_separation_J_per_m2": "The energy to part the interface into two relaxed slabs, with the film still strained.", "shortest_distance_across_A": "The shortest distance between an atom of the substrate and one of the film.", "interface_dipole_eV": "How far joining raises the film's levels against the substrate's, from where a common vacuum level puts them."}, "search": ["the learned potential PET-MAD, with D3's dispersion, relaxed 32 placings, and has a work of separation of 1.21 J/m² for this one", "MgTiO₃ ends, before relaxing and in one cell of its face, in O, O₂ at 0.7 Å, MgTi at 1.1 Å, MgTi at 1.5 Å (the cut goes through a plane of O₂, and leaves it partly filled, with O)", "NbP ends, before relaxing and in one cell of its face, in P, NbP at 0.6 Å, Nb at 1.3 Å, P at 2.5 Å"], "other_endings": [], "bonding": "shortest distance across 2.07 Å (Nb–O, the film's atom first); contacts within 1.17 times their covalent radii and 0.7 Å of both atoms' shortest: Nb–O 6.7 per nm² at 2.07–2.40 Å, P–Mg 4.0 per nm² at 2.51–2.81 Å, P–Ti 1.3 per nm² at 2.68 Å", "structure": {"cell_A": [[5.045, 7.423, 0.0], [-5.045, 7.423, 0.0], [0.0, 0.0, 44.8]], "symbols": "O O O Mg Ti Ti Mg O O O O O O Mg Ti Ti Mg O O O O O O Mg Ti Ti Mg O O O O O O Mg Ti Ti Mg O O O O O O Mg Ti Ti Mg O O O O O O Mg Ti Ti Mg O O O O O O Mg Ti Ti Mg O O O O O O Mg Ti Ti Mg O O O O O O Mg Ti Ti Mg O O O O O O Mg Ti Ti Mg O O O O O O Mg Ti Ti Mg O O O O O O Mg Ti Ti Mg O O O O O O Mg Ti Ti Mg O O O O O O Mg Ti Ti Mg O O O Nb Nb P P Nb Nb P P Nb Nb P P Nb Nb P P Nb Nb P P Nb Nb P P Nb Nb P P Nb Nb P P Nb Nb P P Nb Nb P P Nb Nb P P Nb Nb P P Nb Nb P P Nb Nb P P Nb Nb P P", "substrate_atoms": 140, "positions_from_the_learned_potential_A": [[-3.53, 7.56, 6.97], [0.62, 4.9, 7.64], [-0.81, 8.6, 7.62], [0.09, 2.91, 8.09], [0.16, 14.09, 7.95], [-2.44, 8.15, 8.27], [2.42, 4.56, 8.53], [3.39, 6.3, 8.58], [-3.11, 9.95, 8.64], [1.0, 7.2, 9.47], [-0.99, 11.06, 9.61], [-1.81, 8.38, 10.34], [1.68, 4.57, 10.41], [2.54, 6.42, 10.66], [-2.5, 10.05, 10.65], [0.0, 4.19, 11.11], [0.01, 7.88, 11.11], [0.85, 2.29, 11.37], [-0.7, 13.31, 11.43], [-1.53, 10.65, 12.14], [1.54, 7.03, 12.33], [0.7, 4.38, 13.06], [-0.84, 7.97, 13.07], [0.0, 2.38, 13.38], [-0.0, 13.5, 13.38], [-2.52, 7.6, 13.81], [2.52, 3.89, 13.81], [3.36, 5.71, 14.12], [-3.22, 9.31, 14.13], [0.98, 6.66, 14.86], [-0.98, 10.45, 15.03], [-1.83, 7.81, 15.77], [1.68, 3.98, 15.78], [2.52, 5.8, 16.08], [-2.52, 9.51, 16.09], [0.0, 3.61, 16.51], [-0.0, 14.74, 16.52], [0.84, 1.72, 16.82], [-0.7, 12.74, 16.84], [-1.54, 10.09, 17.57], [1.54, 6.46, 17.74], [0.7, 3.81, 18.48], [4.2, 7.4, 18.49], [0.0, 1.81, 18.79], [-0.0, 12.94, 18.8], [2.52, 7.04, 19.22], [-2.52, 10.74, 19.23], [3.36, 5.15, 19.53], [-3.22, 8.74, 19.55], [0.99, 6.09, 20.28], [-1.0, 9.88, 20.46], [3.22, 7.24, 21.2], [1.67, 3.41, 21.21], [2.54, 5.24, 21.47], [-2.53, 8.93, 21.51], [0.0, 3.04, 21.91], [-0.0, 14.16, 21.95], [-4.23, 8.58, 22.19], [-0.7, 12.16, 22.29], [-1.53, 9.52, 23.01], [1.54, 5.87, 23.13], [0.62, 3.21, 23.85], [4.23, 6.81, 23.97], [-0.02, 1.23, 24.16], [0.09, 12.37, 24.22], [2.48, 6.41, 24.6], [-2.61, 10.27, 24.52], [-1.51, 12.02, 25.12], [-3.23, 8.23, 24.77], [1.08, 5.25, 25.54], [1.51, 7.56, 6.97], [0.62, 12.32, 7.64], [4.23, 8.6, 7.62], [0.09, 10.33, 8.09], [0.16, 6.67, 7.95], [2.6, 8.15, 8.27], [-2.63, 4.56, 8.53], [-1.66, 6.3, 8.58], [1.93, 9.95, 8.64], [-4.04, 7.2, 9.47], [-0.99, 3.64, 9.61], [3.24, 8.38, 10.34], [1.68, 11.99, 10.41], [-2.5, 6.42, 10.66], [2.54, 10.05, 10.65], [0.0, 11.61, 11.11], [0.01, 0.45, 11.11], [0.85, 9.71, 11.37], [-0.7, 5.88, 11.43], [-1.53, 3.23, 12.14], [-3.51, 7.03, 12.33], [0.7, 11.8, 13.06], [4.2, 7.97, 13.07], [0.0, 9.8, 13.38], [-0.0, 6.08, 13.38], [2.52, 7.6, 13.81], [-2.52, 3.89, 13.81], [-1.68, 5.71, 14.12], [1.83, 9.31, 14.13], [-4.06, 6.66, 14.86], [-0.98, 3.03, 15.03], [3.22, 7.81, 15.77], [1.68, 11.4, 15.78], [-2.52, 5.8, 16.08], [2.52, 9.51, 16.09], [0.0, 11.03, 16.51], [-0.0, 7.31, 16.52], [0.84, 9.14, 16.82], [-0.7, 5.31, 16.84], [-1.54, 2.67, 17.57], [-3.51, 6.46, 17.74], [0.7, 11.23, 18.48], [-0.84, 7.4, 18.49], [0.0, 9.23, 18.79], [-0.0, 5.51, 18.8], [-2.52, 7.04, 19.22], [2.52, 10.74, 19.23], [-1.68, 5.15, 19.53], [1.83, 8.74, 19.55], [-4.06, 6.09, 20.29], [-1.0, 2.46, 20.46], [-1.83, 7.24, 21.22], [1.67, 10.83, 21.21], [-2.54, 5.25, 21.5], [2.52, 8.93, 21.5], [-0.0, 10.47, 21.91], [0.01, 6.72, 21.9], [0.82, 8.56, 22.19], [-0.73, 4.77, 22.28], [3.48, 9.51, 23.01], [-3.49, 5.89, 23.22], [0.7, 10.61, 23.87], [-0.85, 6.84, 24.08], [0.07, 8.62, 24.12], [-0.13, 4.93, 24.2], [-2.61, 6.58, 24.75], [2.47, 10.09, 24.67], [-1.74, 4.6, 25.07], [1.89, 8.08, 24.82], [1.02, 12.78, 25.8], [-2.49, 9.88, 37.78], [2.56, 5.67, 37.32], [-4.17, 8.03, 37.83], [0.87, 3.98, 36.88], [-2.49, 7.84, 35.74], [-2.49, 10.96, 34.99], [2.55, 6.07, 34.96], [0.87, 1.74, 34.35], [0.87, 5.66, 33.11], [-2.49, 8.81, 32.47], [2.55, 3.89, 32.47], [2.57, 7.03, 31.83], [0.87, 3.5, 30.6], [0.87, 6.64, 30.0], [-2.5, 9.15, 30.01], [2.56, 4.88, 29.26], [0.86, 1.32, 28.16], [0.87, 4.53, 27.47], [0.84, 7.05, 27.59], [-2.5, 10.19, 27.03], [0.88, 9.88, 37.78], [0.87, 13.09, 37.32], [-0.8, 8.03, 37.83], [-0.81, 11.4, 36.88], [0.87, 7.84, 35.74], [0.87, 10.96, 34.99], [0.87, 13.5, 34.96], [-0.81, 9.16, 34.35], [-0.81, 13.08, 33.11], [0.87, 8.81, 32.47], [0.87, 11.31, 32.47], [-4.17, 7.03, 31.81], [-0.8, 10.94, 30.58], [4.24, 6.64, 29.93], [0.88, 9.15, 30.01], [0.88, 12.3, 29.23], [-0.79, 8.79, 28.19], [-0.79, 11.98, 27.33], [4.17, 7.06, 27.43], [0.83, 10.12, 26.88], [-0.81, 2.46, 37.78], [-0.81, 5.67, 37.32], [2.56, 8.03, 37.83], [-2.49, 3.98, 36.88], [4.24, 7.84, 35.74], [-0.81, 3.54, 34.99], [-0.81, 6.07, 34.96], [2.55, 9.16, 34.35], [-2.49, 5.66, 33.11], [-0.81, 1.38, 32.47], [-0.81, 3.89, 32.47], [-0.82, 7.03, 31.83], [2.55, 10.94, 30.57], [-2.49, 6.64, 29.93], [-0.81, 1.72, 29.99], [-0.83, 4.87, 29.25], [2.54, 8.79, 28.16], [-2.49, 4.48, 27.25], [-2.39, 7.05, 27.44], [-0.77, 2.64, 26.78]], "relaxed_positions_A": [[-3.53, 7.56, 6.97], [0.62, 4.9, 7.64], [-0.81, 8.6, 7.62], [0.09, 2.91, 8.09], [0.16, 14.09, 7.95], [-2.44, 8.15, 8.27], [2.42, 4.56, 8.53], [3.39, 6.3, 8.58], [-3.11, 9.95, 8.64], [1.0, 7.2, 9.47], [-0.99, 11.06, 9.61], [-1.81, 8.38, 10.34], [1.68, 4.57, 10.41], [2.54, 6.42, 10.66], [-2.5, 10.05, 10.65], [0.0, 4.19, 11.11], [0.01, 7.88, 11.11], [0.85, 2.29, 11.37], [-0.7, 13.31, 11.43], [-1.53, 10.65, 12.14], [1.54, 7.03, 12.33], [0.7, 4.38, 13.06], [-0.84, 7.97, 13.07], [0.0, 2.38, 13.38], [0.0, 13.5, 13.38], [-2.52, 7.6, 13.81], [2.52, 3.89, 13.81], [3.36, 5.71, 14.12], [-3.22, 9.31, 14.13], [0.98, 6.66, 14.86], [-0.98, 10.45, 15.03], [-1.83, 7.81, 15.77], [1.68, 3.98, 15.78], [2.52, 5.8, 16.08], [-2.52, 9.51, 16.09], [0.0, 3.61, 16.51], [0.0, 14.74, 16.52], [0.84, 1.72, 16.82], [-0.7, 12.74, 16.84], [-1.54, 10.09, 17.57], [1.54, 6.46, 17.74], [0.7, 3.81, 18.48], [4.2, 7.4, 18.49], [0.0, 1.81, 18.79], [0.0, 12.94, 18.8], [2.52, 7.04, 19.22], [-2.52, 10.74, 19.23], [3.36, 5.15, 19.53], [-3.22, 8.74, 19.55], [0.98, 6.09, 20.27], [-1.0, 9.88, 20.46], [3.22, 7.24, 21.18], [1.67, 3.42, 21.2], [2.53, 5.24, 21.49], [-2.52, 8.93, 21.52], [0.0, 3.05, 21.92], [-0.01, 14.17, 21.96], [-4.23, 8.58, 22.18], [-0.7, 12.17, 22.26], [-1.54, 9.53, 23.01], [1.55, 5.88, 23.13], [0.61, 3.21, 23.83], [4.22, 6.81, 23.96], [-0.03, 1.23, 24.17], [0.09, 12.39, 24.23], [2.48, 6.41, 24.63], [-2.62, 10.27, 24.54], [-1.52, 12.03, 25.1], [-3.24, 8.24, 24.79], [1.07, 5.22, 25.53], [1.51, 7.56, 6.97], [0.62, 12.32, 7.64], [4.23, 8.6, 7.62], [0.09, 10.33, 8.09], [0.16, 6.67, 7.95], [2.6, 8.15, 8.27], [-2.63, 4.56, 8.53], [-1.66, 6.3, 8.58], [1.93, 9.95, 8.64], [-4.04, 7.2, 9.47], [-0.99, 3.64, 9.61], [3.24, 8.38, 10.34], [1.68, 11.99, 10.41], [-2.5, 6.42, 10.66], [2.54, 10.05, 10.65], [0.0, 11.61, 11.11], [0.01, 0.45, 11.11], [0.85, 9.71, 11.37], [-0.7, 5.88, 11.43], [-1.53, 3.23, 12.14], [-3.51, 7.03, 12.33], [0.7, 11.8, 13.06], [4.2, 7.97, 13.07], [0.0, 9.8, 13.38], [0.0, 6.08, 13.38], [2.52, 7.6, 13.81], [-2.52, 3.89, 13.81], [-1.68, 5.71, 14.12], [1.83, 9.31, 14.13], [-4.06, 6.66, 14.86], [-0.98, 3.03, 15.03], [3.22, 7.81, 15.77], [1.68, 11.4, 15.78], [-2.52, 5.8, 16.08], [2.52, 9.51, 16.09], [0.0, 11.03, 16.51], [0.0, 7.31, 16.52], [0.84, 9.14, 16.82], [-0.7, 5.31, 16.84], [-1.54, 2.67, 17.57], [-3.51, 6.46, 17.74], [0.7, 11.23, 18.48], [-0.84, 7.4, 18.49], [0.0, 9.23, 18.79], [0.0, 5.51, 18.8], [-2.52, 7.04, 19.22], [2.52, 10.74, 19.23], [-1.68, 5.15, 19.53], [1.83, 8.74, 19.55], [-4.07, 6.09, 20.28], [-1.0, 2.46, 20.45], [-1.83, 7.24, 21.2], [1.67, 10.84, 21.2], [-2.55, 5.25, 21.53], [2.52, 8.94, 21.51], [-0.0, 10.48, 21.93], [0.0, 6.73, 21.92], [0.82, 8.56, 22.2], [-0.73, 4.77, 22.26], [3.48, 9.52, 23.0], [-3.5, 5.91, 23.23], [0.69, 10.62, 23.86], [-0.86, 6.85, 24.06], [0.09, 8.62, 24.15], [-0.14, 4.93, 24.2], [-2.59, 6.6, 24.79], [2.47, 10.11, 24.66], [-1.76, 4.6, 25.05], [1.91, 8.09, 24.83], [0.99, 12.74, 25.82], [-2.46, 9.83, 37.82], [2.58, 5.62, 37.36], [-4.14, 7.98, 37.87], [0.9, 3.93, 36.92], [-2.46, 7.79, 35.78], [-2.46, 10.91, 35.03], [2.58, 6.03, 34.99], [0.9, 1.69, 34.39], [0.9, 5.61, 33.15], [-2.46, 8.76, 32.51], [2.58, 3.84, 32.51], [2.59, 6.99, 31.87], [0.9, 3.47, 30.64], [0.89, 6.61, 30.02], [-2.48, 9.11, 30.02], [2.6, 4.86, 29.32], [0.9, 1.31, 28.13], [0.89, 4.58, 27.49], [0.91, 7.05, 27.61], [-2.47, 10.23, 27.05], [0.9, 9.83, 37.82], [0.9, 13.05, 37.36], [-0.78, 7.98, 37.87], [-0.78, 11.35, 36.92], [0.9, 7.79, 35.78], [0.9, 10.91, 35.03], [0.9, 13.45, 34.99], [-0.78, 9.11, 34.39], [-0.78, 13.03, 33.15], [0.9, 8.76, 32.51], [0.9, 11.26, 32.51], [-4.14, 6.99, 31.85], [-0.78, 10.9, 30.62], [4.27, 6.62, 29.95], [0.9, 9.11, 30.04], [0.9, 12.27, 29.29], [-0.76, 8.78, 28.18], [-0.73, 11.99, 27.32], [4.19, 7.05, 27.45], [0.86, 10.11, 26.88], [-0.78, 2.41, 37.82], [-0.78, 5.62, 37.36], [2.58, 7.98, 37.87], [-2.46, 3.93, 36.92], [4.26, 7.79, 35.78], [-0.78, 3.49, 35.03], [-0.78, 6.03, 34.99], [2.58, 9.11, 34.39], [-2.46, 5.61, 33.15], [-0.78, 1.33, 32.51], [-0.78, 3.84, 32.51], [-0.8, 6.99, 31.86], [2.58, 10.9, 30.62], [-2.46, 6.61, 29.93], [-0.77, 1.69, 30.01], [-0.8, 4.83, 29.3], [2.58, 8.79, 28.18], [-2.5, 4.48, 27.26], [-2.36, 7.04, 27.43], [-0.75, 2.68, 26.79]], "largest_force_eV_per_A": 0.054}, "notes_on_the_results": {"warnings": ["MgTiO₃'s bare levels, and so the dipole, are those of its partly filled plane, and may be far from a real surface's. So may the line-up, where the crystals hardly bond."]}, "run_times": ["structure search with the learned potential PET-MAD and D3 (200 atoms): 390 s on 16 vCPUs (AMD EPYC).", "r²SCAN+rVV10 potentials and edges of a bulk crystal in our DFT code (10 atoms): 5 s on 16 vCPUs (AMD EPYC).", "HSE06 band edges of a bulk crystal in our DFT code (10 atoms): 7 s on 16 vCPUs (AMD EPYC).", "r²SCAN+rVV10 relaxation of a slab in our DFT code, 3 runs (60 to 200 atoms): 77 to 563 s each on 16 vCPUs (Intel Xeon).", "r²SCAN+rVV10 single point of a slab in our DFT code, 3 runs (60 to 200 atoms): 40 to 421 s each on 16 vCPUs (Intel Xeon)."]}